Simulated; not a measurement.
{"series": "Diffusion of Cl in place of Si, with one Si vacancy, along grain boundaries of MoSi2 (C11b)", "what_changes": "the boundary", "about": "These values are gathered from the members' own records, and the series may have further members that aren't given here. A pair of members is compared in the methods that have both. The methods disagree on it if two put it in opposite orders, each by more than any stated margin, and it's otherwise too close to tell if one is within that margin. Signs are counted likewise. A percentage is null where the mean size is within the margin. Agreement between methods doesn't show that they're right.", "quantities": [{"quantity": "migration barrier in the easiest direction, in eV", "methods_and_checks": ["r²SCAN forms and saddles in the DFT code, from a learned potential's search, with the other methods as single points on those structures, scaled to their own lattices. They're at 0 K, with one defect in a small periodic cell. Each migration barrier counts from the lowest state in its own cell, so a boundary that binds the mover can have a higher one than the crystal and still carry more. A migration barrier leaves out the cost of forming the defect. Antisites weren't sought beside a guest, while one of the host's own defects stands for any small group that was found with that atom less or more. Too few measurements could be compared to pass or fail our migration barriers in conducting compounds. The mean error of r²SCAN was 1.56 eV for 3 loosely measured activation energies of guests in films of TiN (205% of their size, with all of ours too high). Such measurements disagree widely, and a film may have open gaps between its grains."], "members": [{"member": "(103)[010] symmetric tilt boundary", "r²SCAN": 2.32, "PBEsol": 2.07, "RPBE": 2.15}, {"member": "(211) twin boundary", "r²SCAN": 2.67, "PBEsol": 2.23, "RPBE": 2.21}, {"member": "(112)[1-10] symmetric tilt boundary", "note": "For Cl in place of Si, with one Si vacancy, at the boundary: in this narrow cell it can travel through its periodic image, by a closed row of displaced atoms or by leaving a part of itself behind, which is no lone defect's route. Such forms, and the hops whose proposed paths do so, were set aside. ", "r²SCAN": 1.78, "PBEsol": 2.05, "RPBE": 1.61}, {"member": "(114)[1-10] symmetric tilt boundary", "r²SCAN": 2.55, "PBEsol": 2.28, "RPBE": 2.27}], "agreement": {"margin": 0.05, "all methods": {"on_each_member's_sign": {"agree": 4, "disagree": 0}, "on_each_pair's_order": {"agree": 4, "disagree": 1, "too_close_to_tell": 1}}, "PBEsol against r²SCAN": {"on_each_member's_sign": {"agree": 4, "disagree": 0}, "on_each_pair's_order": {"agree": 4, "disagree": 0, "too_close_to_tell": 2}, "mean_difference": -0.173, "mean_absolute_difference_as_percent_of_the_mean_size": 13.2, "mean_absolute_difference_in_changes_between_members_as_percent_of_their_mean_size": 74.1}, "RPBE against r²SCAN": {"on_each_member's_sign": {"agree": 4, "disagree": 0}, "on_each_pair's_order": {"agree": 5, "disagree": 1}, "mean_difference": -0.27, "mean_absolute_difference_as_percent_of_the_mean_size": 11.6, "mean_absolute_difference_in_changes_between_members_as_percent_of_their_mean_size": 33.8}}}, {"quantity": "segregation energy of the lowest state, in eV (negative where it's bound)", "methods_and_checks": [{"for": ["(103)[010] symmetric tilt boundary", "(211) twin boundary", "(114)[1-10] symmetric tilt boundary"], "about": "r²SCAN forms and saddles in the DFT code, from a learned potential's search, with the other methods as single points on those structures, scaled to their own lattices. They're at 0 K, with one defect in a small periodic cell. Each migration barrier counts from the lowest state in its own cell, so a boundary that binds the mover can have a higher one than the crystal and still carry more. A migration barrier leaves out the cost of forming the defect. Antisites weren't sought beside a guest, while one of the host's own defects stands for any small group that was found with that atom less or more. Too few measurements could be compared to pass or fail our migration barriers in conducting compounds. The mean error of r²SCAN was 1.56 eV for 3 loosely measured activation energies of guests in films of TiN (205% of their size, with all of ours too high). Such measurements disagree widely, and a film may have open gaps between its grains. The perfect crystal's energy, from which a segregation energy counts, is corrected to a cell of 432 sites, by a method's own change there, or else by that of r²SCAN (or RPBE, for RPBE+D4). In MoSi2 and WSi2 a defect's energy can converge slowly with the cell's size. So a weak binding's sign may differ at a lower coverage. "}, {"for": ["(112)[1-10] symmetric tilt boundary"], "about": "r²SCAN forms and saddles in the DFT code, from a learned potential's search, with the other methods as single points on those structures, scaled to their own lattices. They're at 0 K, with one defect in a small periodic cell. Each migration barrier counts from the lowest state in its own cell, so a boundary that binds the mover can have a higher one than the crystal and still carry more. A migration barrier leaves out the cost of forming the defect. Antisites weren't sought beside a guest, while one of the host's own defects stands for any small group that was found with that atom less or more. Too few measurements could be compared to pass or fail our migration barriers in conducting compounds. The mean error of r²SCAN was 1.56 eV for 3 loosely measured activation energies of guests in films of TiN (205% of their size, with all of ours too high). Such measurements disagree widely, and a film may have open gaps between its grains. In MoSi2 and WSi2 a defect's energy can converge slowly with the cell's size. So a weak binding's sign may differ at a lower coverage. For Si sites at this twin the two cells' errors mostly cancel, so the perfect crystal's usual cell is kept. "}], "members": [{"member": "(103)[010] symmetric tilt boundary", "r²SCAN": -1.44, "PBEsol": -1.49, "RPBE": -1.46}, {"member": "(211) twin boundary", "r²SCAN": -2.11, "PBEsol": -1.83, "RPBE": -1.81}, {"member": "(112)[1-10] symmetric tilt boundary", "note": "For Cl in place of Si, with one Si vacancy, at the boundary: in this narrow cell it can travel through its periodic image, by a closed row of displaced atoms or by leaving a part of itself behind, which is no lone defect's route. Such forms, and the hops whose proposed paths do so, were set aside. ", "r²SCAN": -2.23, "PBEsol": -2.49, "RPBE": -2.16}, {"member": "(114)[1-10] symmetric tilt boundary", "r²SCAN": -3.22, "PBEsol": -3.19, "RPBE": -3.02}], "agreement": {"margin": 0.05, "all methods": {"on_each_member's_sign": {"agree": 4, "disagree": 0}, "on_each_pair's_order": {"agree": 6, "disagree": 0}}, "PBEsol against r²SCAN": {"on_each_member's_sign": {"agree": 4, "disagree": 0}, "on_each_pair's_order": {"agree": 6, "disagree": 0}, "mean_difference": 0.0, "mean_absolute_difference_as_percent_of_the_mean_size": 6.9, "mean_absolute_difference_in_changes_between_members_as_percent_of_their_mean_size": 31.1}, "RPBE against r²SCAN": {"on_each_member's_sign": {"agree": 4, "disagree": 0}, "on_each_pair's_order": {"agree": 6, "disagree": 0}, "mean_difference": 0.137, "mean_absolute_difference_as_percent_of_the_mean_size": 6.6, "mean_absolute_difference_in_changes_between_members_as_percent_of_their_mean_size": 20.0}}}, {"quantity": "migration barrier in the easiest direction less the perfect crystal's, in eV", "methods_and_checks": ["r²SCAN forms and saddles in the DFT code, from a learned potential's search, with the other methods as single points on those structures, scaled to their own lattices. They're at 0 K, with one defect in a small periodic cell. Each migration barrier counts from the lowest state in its own cell, so a boundary that binds the mover can have a higher one than the crystal and still carry more. A migration barrier leaves out the cost of forming the defect. Antisites weren't sought beside a guest, while one of the host's own defects stands for any small group that was found with that atom less or more. Too few measurements could be compared to pass or fail our migration barriers in conducting compounds. The mean error of r²SCAN was 1.56 eV for 3 loosely measured activation energies of guests in films of TiN (205% of their size, with all of ours too high). Such measurements disagree widely, and a film may have open gaps between its grains."], "members": [{"member": "(103)[010] symmetric tilt boundary", "r²SCAN": 0.8, "PBEsol": 0.66, "RPBE": 0.78}, {"member": "(211) twin boundary", "r²SCAN": 1.15, "PBEsol": 0.83, "RPBE": 0.84}, {"member": "(112)[1-10] symmetric tilt boundary", "note": "For Cl in place of Si, with one Si vacancy, at the boundary: in this narrow cell it can travel through its periodic image, by a closed row of displaced atoms or by leaving a part of itself behind, which is no lone defect's route. Such forms, and the hops whose proposed paths do so, were set aside. ", "r²SCAN": 0.26, "PBEsol": 0.65, "RPBE": 0.24}, {"member": "(114)[1-10] symmetric tilt boundary", "r²SCAN": 1.03, "PBEsol": 0.87, "RPBE": 0.9}], "agreement": {"margin": 0.05, "all methods": {"on_each_member's_sign": {"agree": 4, "disagree": 0}, "on_each_pair's_order": {"agree": 4, "disagree": 1, "too_close_to_tell": 1}}, "PBEsol against r²SCAN": {"on_each_member's_sign": {"agree": 4, "disagree": 0}, "on_each_pair's_order": {"agree": 4, "disagree": 0, "too_close_to_tell": 2}, "mean_difference": -0.0575, "mean_absolute_difference_as_percent_of_the_mean_size": 31.2, "mean_absolute_difference_in_changes_between_members_as_percent_of_their_mean_size": 74.1}, "RPBE against r²SCAN": {"on_each_member's_sign": {"agree": 4, "disagree": 0}, "on_each_pair's_order": {"agree": 5, "disagree": 1}, "mean_difference": -0.12, "mean_absolute_difference_as_percent_of_the_mean_size": 14.8, "mean_absolute_difference_in_changes_between_members_as_percent_of_their_mean_size": 33.8}}}, {"quantity": "activation energy of that mover's dilute flux in the easiest direction less the perfect crystal's, in eV (with the segregation energy counted)", "methods_and_checks": [{"for": ["(103)[010] symmetric tilt boundary", "(114)[1-10] symmetric tilt boundary"], "about": "r²SCAN forms and saddles in the DFT code, from a learned potential's search, with the other methods as single points on those structures, scaled to their own lattices. They're at 0 K, with one defect in a small periodic cell. Each migration barrier counts from the lowest state in its own cell, so a boundary that binds the mover can have a higher one than the crystal and still carry more. A migration barrier leaves out the cost of forming the defect. Antisites weren't sought beside a guest, while one of the host's own defects stands for any small group that was found with that atom less or more. Too few measurements could be compared to pass or fail our migration barriers in conducting compounds. The mean error of r²SCAN was 1.56 eV for 3 loosely measured activation energies of guests in films of TiN (205% of their size, with all of ours too high). Such measurements disagree widely, and a film may have open gaps between its grains. The perfect crystal's energy, from which a segregation energy counts, is corrected to a cell of 432 sites, by a method's own change there, or else by that of r²SCAN (or RPBE, for RPBE+D4). In MoSi2 and WSi2 a defect's energy can converge slowly with the cell's size. So a weak binding's sign may differ at a lower coverage. "}, {"for": ["(112)[1-10] symmetric tilt boundary"], "about": "r²SCAN forms and saddles in the DFT code, from a learned potential's search, with the other methods as single points on those structures, scaled to their own lattices. They're at 0 K, with one defect in a small periodic cell. Each migration barrier counts from the lowest state in its own cell, so a boundary that binds the mover can have a higher one than the crystal and still carry more. A migration barrier leaves out the cost of forming the defect. Antisites weren't sought beside a guest, while one of the host's own defects stands for any small group that was found with that atom less or more. Too few measurements could be compared to pass or fail our migration barriers in conducting compounds. The mean error of r²SCAN was 1.56 eV for 3 loosely measured activation energies of guests in films of TiN (205% of their size, with all of ours too high). Such measurements disagree widely, and a film may have open gaps between its grains. In MoSi2 and WSi2 a defect's energy can converge slowly with the cell's size. So a weak binding's sign may differ at a lower coverage. For Si sites at this twin the two cells' errors mostly cancel, so the perfect crystal's usual cell is kept. "}], "members": [{"member": "(103)[010] symmetric tilt boundary", "r²SCAN": -0.64, "PBEsol": -0.83, "RPBE": -0.69}, {"member": "(112)[1-10] symmetric tilt boundary", "note": "For Cl in place of Si, with one Si vacancy, at the boundary: in this narrow cell it can travel through its periodic image, by a closed row of displaced atoms or by leaving a part of itself behind, which is no lone defect's route. Such forms, and the hops whose proposed paths do so, were set aside. ", "r²SCAN": -1.97, "PBEsol": -1.84, "RPBE": -1.92}, {"member": "(114)[1-10] symmetric tilt boundary", "r²SCAN": -2.19, "PBEsol": -2.33, "RPBE": -2.13}], "agreement": {"margin": 0.05, "all methods": {"on_each_member's_sign": {"agree": 3, "disagree": 0}, "on_each_pair's_order": {"agree": 3, "disagree": 0}}, "PBEsol against r²SCAN": {"on_each_member's_sign": {"agree": 3, "disagree": 0}, "on_each_pair's_order": {"agree": 3, "disagree": 0}, "mean_difference": -0.0667, "mean_absolute_difference_as_percent_of_the_mean_size": 9.6, "mean_absolute_difference_in_changes_between_members_as_percent_of_their_mean_size": 20.6}, "RPBE against r²SCAN": {"on_each_member's_sign": {"agree": 3, "disagree": 0}, "on_each_pair's_order": {"agree": 3, "disagree": 0}, "mean_difference": 0.02, "mean_absolute_difference_as_percent_of_the_mean_size": 3.3, "mean_absolute_difference_in_changes_between_members_as_percent_of_their_mean_size": 7.1}}}]}